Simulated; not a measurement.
{"material": "P-3m1 CaCd₂P₂(0001) on I-42d AgGaTe₂(110)", "family": "junctions of semiconductors and insulators", "design": {"substrate": "AgGaTe2", "film": "CaCd2P2", "fit": 1}, "method": "One abrupt interface between two stoichiometric slabs in vacuum, at 0 K, with the film strained to the substrate. Indices are on the axes of each space group's standard setting. Each crystal was relaxed beforehand in r²SCAN+rVV10 in VASP. The learned potential PET-MAD ranked its faces and endings, and with D3 chose the arrangement, and but for magnetic metals and some other magnets set the film's thinning and inner displacements and each slab's far face, which DFT holds as they are. r²SCAN+rVV10 in our DFT code (PAW, 480 eV, dipole correction) relaxed up to 6 Å on each side of the interface, and the same atoms of each slab alone, for up to three pairs of endings. The values are those of the pair with the highest work of separation less the cost of its two cuts, which is the potential's less what the bare slabs gain in DFT. Band edges are those of the unstrained bulk crystals in HSE06, plus any spin–orbit shift from r²SCAN in VASP, lined up by the atoms' potentials in each slab's middle, and followed to the interface along any field there.", "check_against_measurements": {"summary": "The valence offsets were compared with published measurements on 103 pairs, whatever face was measured, and the conduction offsets on 40, many of them derived from measured gaps. They were 0.91 and 0.93 eV off (root mean square). Half of the valence offsets were within 0.38 eV, but 19 missed by over 1 eV, and the worst by 3.9 eV. Sorted afterwards, those with a face that is said to be made neutral by a partly filled plane, or with a warning of a field, did no better than predicting no change, and those with a gap of over 6 eV were about 1.2 eV off. The work and the dipole are unchecked. About a fifth of the library was added after this comparison: most of its magnets, ordered alloys and semimetals, every crystal of over 24 atoms, and those with Pr, Nd or a noble gas.", "properties": {"valence offset": {"bar": "missed, with a mean error in a change of 0.92 eV, against a bar of 0.35 and 1.76 for predicting no change", "least_change_taken_as_resolved": "0.95 eV"}, "conduction offset": {"bar": "missed, with a mean error in a change of 0.70 eV, against a bar of 0.35 and 1.42 for predicting no change", "least_change_taken_as_resolved": "0.95 eV"}}}, "known_limit": "Our DFT code often warns that a k-mesh, which is shifted off Γ, lacks the crystal's symmetry. For 107 bulk crystals with that warning, the HSE06 gaps were within 0.1 eV of VASP's. Its effect on the slabs is untested.", "warnings": ["Nothing tests how far the two crystals would react in time, or whether this interface could be grown. Other faces, endings or oxygen contents can give very different values."], "caution": "Some of these results are doubtful; see the notes after them.", "substrate": {"formula": "AgGaTe2", "space_group": "I-42d", "lattice_lengths_A": [6.32, 6.32, 12.068], "face": "(110)", "cells_in_the_ending": 1, "outer_planes_before_relaxing": "AgGaTe₂, AgGaTe₂ at 2.3 Å", "on_the_relaxed_bare_face": "each element's outermost atom lies at a depth of 0.0 Å for Te, 1.2 Å for Ga and 1.2 Å for Ag", "hse06_gap_eV": 1.06, "r2scan_rvv10_gap_without_spin_orbit_coupling_eV": 0.77, "spin_orbit_coupling_included": true, "bare_ionisation_energy_eV": 5.2, "bare_electron_affinity_eV": 4.14}, "film": {"formula": "CaCd2P2", "space_group": "P-3m1", "lattice_lengths_A": [4.277, 4.277, 7.011], "face": "(0001)", "cells_in_the_ending": 1, "outer_planes_before_relaxing": "Cd, P at 0.9 Å, Ca at 2.5 Å", "on_the_relaxed_bare_face": "each element's outermost atom lies at a depth of 0.0 Å for Cd, 0.6 Å for P and 2.4 Å for Ca", "note": "The lattice lengths are the unstrained crystal's, and the bare levels the strained film's.", "hse06_gap_eV": 1.62, "r2scan_rvv10_gap_without_spin_orbit_coupling_eV": 1.33, "spin_orbit_coupling_included": true, "bare_ionisation_energy_eV": 4.25, "bare_electron_affinity_eV": 2.63}, "fit": "7 cells of CaCd₂P₂(0001) on 2 of AgGaTe₂(110), with [1-100] along [1-11], in 107.9 Å² and 220 atoms; the film is strained by +2.1% and −4.7% in the plane and +1.1% along its normal", "values": {"valence_offset_eV": -0.13, "conduction_offset_eV": 0.42, "work_of_separation_J_per_m2": 0.44, "shortest_distance_across_A": 2.39, "interface_dipole_eV": -1.08, "alignment": "between types I and II, as the two valence edges are nearly level"}, "standard_errors": {}, "definitions": {"valence_offset_eV": "The film's valence edge less the substrate's.", "conduction_offset_eV": "The film's conduction edge less the substrate's.", "work_of_separation_J_per_m2": "The energy to part the interface into two relaxed slabs, with the film still strained.", "shortest_distance_across_A": "The shortest distance between an atom of the substrate and one of the film.", "interface_dipole_eV": "How far joining raises the film's levels against the substrate's, from where a common vacuum level puts them."}, "search": ["the learned potential PET-MAD, with D3's dispersion, relaxed 32 placings, and has a work of separation of 0.56 J/m² for this one", "AgGaTe₂ ends, before relaxing and in one cell of its face, in AgGaTe₂, AgGaTe₂ at 2.3 Å", "CaCd₂P₂ ends, before relaxing and in one cell of its face, in Cd, P at 0.9 Å, Ca at 2.5 Å"], "other_endings": [], "bonding": "shortest distance across 2.39 Å (P–Ga, the film's atom first); contacts within 1.17 times their covalent radii and 0.7 Å of both atoms' shortest: P–Ga 0.9 per nm² at 2.39 Å, Cd–Ga 0.9 per nm² at 2.70 Å, Cd–Te 3.7 per nm² at 2.80–3.07 Å, Cd–Ag 0.9 per nm² at 2.95 Å", "structure": {"cell_A": [[7.508, 0.0, 0.0], [3.13, 14.364, 0.0], [0.0, 0.0, 64.0]], "symbols": "Te Ag Ga Te Te Ag Ga Te Te Ag Ga Te Te Ag Ga Te Te Ag Ga Te Te Ag Ga Te Te Ag Ga Te Te Ag Ga Te Te Ag Ga Te Te Ag Ga Te Te Ag Ga Te Te Ag Ga Te Te Ag Ga Te Te Ag Ga Te Te Ag Ga Te Te Ag Ga Te Te Ag Ga Te Te Ag Ga Te Te Ag Ga Te Te Ag Ga Te Cd P Ca P Cd Cd P Ca P Cd Cd P Ca P Cd Cd P Ca P Cd Cd P Ca P Cd Cd P Ca P Cd Cd P Ca P Cd Cd P Ca P Cd Cd P Ca P Cd Cd P Ca P Cd Cd P Ca P Cd Cd P Ca P Cd Cd P Ca P Cd Cd P Ca P Cd Cd P Ca P Cd Cd P Ca P Cd Cd P Ca P Cd Cd P Ca P Cd Cd P Ca P Cd Cd P Ca P Cd Cd P Ca P Cd Cd P Ca P Cd Cd P Ca P Cd Cd P Ca P Cd Cd P Ca P Cd Cd P Ca P Cd Cd P Ca P Cd Cd P Ca P Cd", "substrate_atoms": 80, "positions_from_the_learned_potential_A": [[6.35, 6.2, 7.29], [3.17, 0.16, 8.51], [6.06, 3.99, 8.44], [3.78, 2.85, 7.9], [7.63, 2.63, 10.01], [3.36, 14.11, 9.85], [2.58, 3.6, 10.1], [2.8, 6.22, 10.21], [3.82, 2.63, 12.24], [6.41, 3.59, 12.32], [3.75, 0.0, 12.32], [6.58, 6.35, 12.4], [2.82, 6.35, 14.47], [2.66, 3.59, 14.55], [7.51, 0.0, 14.55], [7.58, 2.63, 14.63], [6.48, 6.22, 16.71], [3.75, -0.0, 16.78], [6.41, 3.59, 16.78], [3.92, 2.76, 16.86], [7.67, 2.76, 18.94], [0.0, 0.0, 19.02], [2.66, 3.59, 19.02], [2.73, 6.22, 19.1], [3.82, 2.63, 21.17], [6.41, 3.59, 21.25], [3.75, 0.0, 21.25], [6.58, 6.35, 21.33], [2.85, 6.25, 23.32], [2.67, 3.47, 23.6], [3.16, 14.36, 23.52], [7.53, 2.64, 23.61], [6.42, 6.27, 25.67], [9.0, 7.23, 25.46], [6.32, 3.63, 25.76], [3.84, 2.77, 26.02], [7.51, 2.83, 27.96], [7.05, 0.17, 27.4], [2.6, 3.79, 28.19], [2.43, 6.35, 27.89], [4.16, 13.38, 7.29], [8.49, 7.34, 8.51], [3.88, 11.17, 8.44], [9.1, 10.04, 7.9], [5.44, 9.81, 10.01], [5.55, 6.93, 9.85], [7.9, 10.78, 10.1], [8.12, 13.4, 10.21], [9.14, 9.81, 12.24], [4.22, 10.77, 12.32], [9.07, 7.18, 12.32], [4.39, 13.53, 12.4], [8.14, 13.53, 14.47], [7.98, 10.77, 14.55], [5.32, 7.18, 14.55], [5.39, 9.81, 14.63], [4.29, 13.4, 16.71], [1.56, 7.18, 16.78], [4.22, 10.77, 16.78], [9.24, 9.94, 16.86], [5.48, 9.94, 18.94], [5.32, 7.18, 19.02], [7.98, 10.77, 19.02], [8.05, 13.4, 19.1], [9.14, 9.81, 21.17], [4.22, 10.77, 21.25], [9.07, 7.18, 21.25], [4.39, 13.53, 21.33], [8.15, 13.56, 23.42], [7.94, 10.82, 23.44], [5.3, 7.19, 23.48], [5.38, 9.81, 23.58], [4.41, 13.39, 25.61], [3.9, 0.04, 25.81], [4.2, 10.73, 25.78], [9.22, 9.95, 25.71], [5.49, 10.08, 28.01], [4.9, 7.42, 27.72], [8.27, 10.48, 28.15], [7.97, 13.13, 28.04], [2.73, 11.83, 56.71], [8.85, 13.84, 56.13], [3.87, 13.85, 54.33], [2.7, 11.79, 52.65], [8.82, 13.81, 51.79], [2.73, 11.82, 49.86], [8.85, 13.84, 48.98], [3.86, 13.84, 47.28], [2.7, 11.79, 45.58], [8.82, 13.81, 44.7], [2.73, 11.82, 42.78], [8.85, 13.84, 41.89], [3.86, 13.84, 40.19], [2.7, 11.79, 38.49], [8.82, 13.81, 37.61], [2.73, 11.82, 35.69], [8.85, 13.83, 34.88], [3.86, 13.77, 33.14], [2.72, 11.75, 31.49], [8.84, 13.75, 30.62], [6.57, 9.77, 56.71], [5.18, 11.78, 56.13], [7.71, 11.8, 54.33], [6.55, 9.74, 52.65], [5.16, 11.75, 51.79], [6.57, 9.77, 49.86], [5.19, 11.78, 48.98], [7.7, 11.79, 47.28], [6.54, 9.74, 45.58], [5.16, 11.75, 44.7], [6.57, 9.77, 42.78], [5.19, 11.78, 41.89], [7.7, 11.79, 40.19], [6.54, 9.74, 38.49], [5.16, 11.75, 37.61], [6.57, 9.77, 35.69], [5.19, 11.78, 34.9], [7.74, 11.75, 33.11], [6.56, 9.71, 31.56], [5.15, 11.67, 30.62], [6.75, 5.67, 56.71], [5.36, 7.68, 56.13], [7.89, 7.7, 54.33], [6.73, 5.64, 52.65], [5.34, 7.65, 51.79], [6.75, 5.66, 49.86], [5.36, 7.68, 48.98], [7.88, 7.68, 47.28], [6.72, 5.63, 45.58], [5.34, 7.65, 44.7], [6.75, 5.66, 42.78], [5.36, 7.68, 41.89], [7.88, 7.68, 40.19], [6.72, 5.63, 38.49], [5.34, 7.65, 37.61], [6.75, 5.66, 35.69], [5.36, 7.66, 34.87], [7.88, 7.69, 33.11], [6.65, 5.66, 31.33], [5.26, 7.75, 30.63], [2.91, 7.72, 56.71], [9.02, 9.73, 56.13], [4.05, 9.75, 54.33], [2.88, 7.69, 52.65], [9.0, 9.7, 51.79], [2.91, 7.72, 49.86], [9.03, 9.73, 48.98], [4.03, 9.74, 47.28], [2.88, 7.69, 45.58], [9.0, 9.7, 44.7], [2.91, 7.72, 42.78], [9.03, 9.73, 41.89], [4.03, 9.74, 40.19], [2.88, 7.69, 38.49], [9.0, 9.7, 37.61], [2.91, 7.72, 35.69], [9.02, 9.72, 34.89], [4.04, 9.77, 33.14], [2.86, 7.73, 31.59], [9.01, 9.69, 30.53], [6.93, 1.57, 56.71], [5.54, 3.58, 56.13], [8.07, 3.59, 54.33], [6.9, 1.53, 52.65], [5.52, 3.55, 51.79], [6.93, 1.56, 49.86], [5.54, 3.58, 48.98], [8.06, 3.58, 47.28], [6.9, 1.53, 45.58], [5.52, 3.55, 44.7], [6.93, 1.56, 42.78], [5.54, 3.58, 41.89], [8.06, 3.58, 40.19], [6.9, 1.53, 38.49], [5.52, 3.55, 37.61], [6.93, 1.56, 35.69], [5.51, 3.57, 34.81], [7.88, 3.63, 33.1], [6.91, 1.47, 31.53], [5.77, 3.47, 30.33], [3.09, 3.62, 56.71], [1.69, 5.63, 56.13], [4.23, 5.65, 54.33], [3.06, 3.59, 52.65], [1.67, 5.6, 51.79], [3.09, 3.61, 49.86], [1.7, 5.63, 48.98], [4.21, 5.63, 47.28], [3.06, 3.58, 45.58], [1.67, 5.6, 44.7], [3.09, 3.61, 42.78], [1.7, 5.63, 41.89], [4.21, 5.63, 40.19], [3.06, 3.58, 38.49], [1.67, 5.6, 37.61], [3.09, 3.61, 35.69], [1.7, 5.61, 34.82], [4.22, 5.69, 33.04], [3.14, 3.54, 30.5], [1.58, 5.8, 30.56], [6.4, 13.88, 56.71], [1.87, 1.52, 56.13], [4.41, 1.54, 54.33], [6.37, 13.85, 52.65], [1.85, 1.49, 51.79], [6.39, 13.87, 49.86], [1.88, 1.52, 48.98], [4.39, 1.53, 47.28], [6.37, 13.84, 45.58], [1.85, 1.49, 44.7], [6.39, 13.87, 42.78], [1.88, 1.52, 41.89], [4.39, 1.53, 40.19], [6.37, 13.84, 38.49], [1.85, 1.49, 37.61], [6.39, 13.87, 35.69], [1.88, 1.55, 34.81], [4.47, 1.41, 33.09], [6.34, 13.77, 31.56], [1.85, 1.37, 30.77]], "relaxed_positions_A": [[6.35, 6.2, 7.29], [3.17, 0.16, 8.51], [6.06, 3.99, 8.44], [3.78, 2.85, 7.9], [7.63, 2.63, 10.01], [3.36, 14.11, 9.85], [2.58, 3.6, 10.1], [2.8, 6.22, 10.21], [3.82, 2.63, 12.24], [6.41, 3.59, 12.32], [3.75, 0.0, 12.32], [6.58, 6.35, 12.4], [2.82, 6.35, 14.47], [2.66, 3.59, 14.55], [7.51, 0.0, 14.55], [7.58, 2.63, 14.63], [6.48, 6.22, 16.71], [3.75, 0.0, 16.78], [6.41, 3.59, 16.78], [3.92, 2.76, 16.86], [7.67, 2.76, 18.94], [0.0, 0.0, 19.02], [2.66, 3.59, 19.02], [2.73, 6.22, 19.1], [3.82, 2.63, 21.17], [6.41, 3.59, 21.25], [3.75, 0.0, 21.25], [6.58, 6.35, 21.33], [2.84, 6.24, 23.33], [2.66, 3.46, 23.59], [3.16, 14.36, 23.51], [7.52, 2.64, 23.61], [6.41, 6.26, 25.65], [9.0, 7.24, 25.46], [6.31, 3.61, 25.75], [3.83, 2.77, 26.02], [7.52, 2.82, 27.94], [7.06, 0.15, 27.41], [2.6, 3.78, 28.22], [2.42, 6.33, 27.89], [4.16, 13.38, 7.29], [8.49, 7.34, 8.51], [3.88, 11.17, 8.44], [9.1, 10.04, 7.9], [5.44, 9.81, 10.01], [5.55, 6.93, 9.85], [7.9, 10.78, 10.1], [8.12, 13.4, 10.21], [9.14, 9.81, 12.24], [4.22, 10.77, 12.32], [9.07, 7.18, 12.32], [4.39, 13.53, 12.4], [8.14, 13.53, 14.47], [7.98, 10.77, 14.55], [5.32, 7.18, 14.55], [5.39, 9.81, 14.63], [4.29, 13.4, 16.71], [1.56, 7.18, 16.78], [4.22, 10.77, 16.78], [9.24, 9.94, 16.86], [5.48, 9.94, 18.94], [5.32, 7.18, 19.02], [7.98, 10.77, 19.02], [8.05, 13.4, 19.1], [9.14, 9.81, 21.17], [4.22, 10.77, 21.25], [9.07, 7.18, 21.25], [4.39, 13.53, 21.33], [8.17, 13.52, 23.39], [7.91, 10.78, 23.44], [5.29, 7.18, 23.47], [5.35, 9.8, 23.59], [4.4, 13.39, 25.61], [3.91, 0.05, 25.7], [4.18, 10.74, 25.77], [9.19, 9.96, 25.76], [5.45, 10.08, 28.0], [4.89, 7.41, 27.69], [8.18, 10.63, 28.14], [7.9, 13.25, 28.05], [2.75, 11.83, 56.74], [8.86, 13.84, 56.16], [3.89, 13.85, 54.36], [2.72, 11.79, 52.68], [8.84, 13.81, 51.82], [2.75, 11.82, 49.89], [8.87, 13.84, 49.01], [3.87, 13.84, 47.31], [2.72, 11.79, 45.61], [8.84, 13.81, 44.73], [2.75, 11.82, 42.81], [8.87, 13.84, 41.92], [3.87, 13.84, 40.22], [2.72, 11.79, 38.52], [8.84, 13.81, 37.64], [2.75, 11.82, 35.72], [8.87, 13.83, 34.88], [3.87, 13.79, 33.16], [2.73, 11.74, 31.48], [8.88, 13.77, 30.62], [6.59, 9.77, 56.74], [5.2, 11.78, 56.16], [7.73, 11.8, 54.36], [6.57, 9.74, 52.68], [5.18, 11.75, 51.82], [6.59, 9.77, 49.89], [5.2, 11.78, 49.01], [7.72, 11.79, 47.31], [6.56, 9.74, 45.61], [5.18, 11.75, 44.73], [6.59, 9.77, 42.81], [5.2, 11.78, 41.92], [7.72, 11.79, 40.22], [6.56, 9.74, 38.52], [5.18, 11.75, 37.64], [6.59, 9.77, 35.72], [5.21, 11.78, 34.89], [7.75, 11.76, 33.14], [6.58, 9.7, 31.54], [5.16, 11.69, 30.6], [6.77, 5.67, 56.74], [5.38, 7.68, 56.16], [7.91, 7.7, 54.36], [6.74, 5.64, 52.68], [5.36, 7.65, 51.82], [6.77, 5.66, 49.89], [5.38, 7.68, 49.01], [7.9, 7.68, 47.31], [6.74, 5.63, 45.61], [5.36, 7.65, 44.73], [6.77, 5.66, 42.81], [5.38, 7.68, 41.92], [7.9, 7.68, 40.22], [6.74, 5.63, 38.52], [5.36, 7.65, 37.64], [6.77, 5.66, 35.72], [5.38, 7.67, 34.87], [7.9, 7.68, 33.14], [6.67, 5.65, 31.37], [5.27, 7.71, 30.6], [2.93, 7.72, 56.74], [9.04, 9.73, 56.16], [4.07, 9.75, 54.36], [2.9, 7.69, 52.68], [9.02, 9.7, 51.82], [2.93, 7.72, 49.89], [9.05, 9.73, 49.01], [4.05, 9.74, 47.31], [2.9, 7.69, 45.61], [9.02, 9.7, 44.73], [2.93, 7.72, 42.81], [9.05, 9.73, 41.92], [4.05, 9.74, 40.22], [2.9, 7.69, 38.52], [9.02, 9.7, 37.64], [2.93, 7.72, 35.72], [9.04, 9.72, 34.9], [4.04, 9.76, 33.17], [2.88, 7.74, 31.6], [9.03, 9.68, 30.52], [6.95, 1.57, 56.74], [5.56, 3.58, 56.16], [8.09, 3.59, 54.36], [6.92, 1.53, 52.68], [5.53, 3.55, 51.82], [6.95, 1.56, 49.89], [5.56, 3.58, 49.01], [8.07, 3.58, 47.31], [6.92, 1.53, 45.61], [5.53, 3.55, 44.73], [6.95, 1.56, 42.81], [5.56, 3.58, 41.92], [8.07, 3.58, 40.22], [6.92, 1.53, 38.52], [5.53, 3.55, 37.64], [6.95, 1.56, 35.72], [5.54, 3.58, 34.82], [7.92, 3.62, 33.12], [6.93, 1.48, 31.54], [5.8, 3.49, 30.31], [3.11, 3.62, 56.74], [1.71, 5.63, 56.16], [4.25, 5.65, 54.36], [3.08, 3.59, 52.68], [1.69, 5.6, 51.82], [3.1, 3.61, 49.89], [1.72, 5.63, 49.01], [4.23, 5.63, 47.31], [3.08, 3.58, 45.61], [1.69, 5.6, 44.73], [3.1, 3.61, 42.81], [1.72, 5.63, 41.92], [4.23, 5.63, 40.22], [3.08, 3.58, 38.52], [1.69, 5.6, 37.64], [3.1, 3.61, 35.72], [1.72, 5.61, 34.82], [4.24, 5.67, 33.06], [3.15, 3.54, 30.54], [1.58, 5.81, 30.56], [6.41, 13.88, 56.74], [1.89, 1.52, 56.16], [4.42, 1.54, 54.36], [6.39, 13.85, 52.68], [1.87, 1.49, 51.82], [6.41, 13.87, 49.89], [1.9, 1.52, 49.01], [4.41, 1.53, 47.31], [6.38, 13.84, 45.61], [1.87, 1.49, 44.73], [6.41, 13.87, 42.81], [1.9, 1.52, 41.92], [4.41, 1.53, 40.22], [6.38, 13.84, 38.52], [1.87, 1.49, 37.64], [6.41, 13.87, 35.72], [1.9, 1.54, 34.82], [4.49, 1.43, 33.1], [6.36, 13.77, 31.55], [1.85, 1.36, 30.75]], "largest_force_eV_per_A": 0.069}, "notes_on_the_results": {"warnings": ["The joined cell has next to no gap in r²SCAN, so the offsets depend on how the states there are filled."]}, "run_times": ["structure search with the learned potential PET-MAD and D3 (220 atoms): 400 s on 16 vCPUs (AMD EPYC).", "r²SCAN+rVV10 potentials and edges of a bulk crystal in our DFT code, 2 runs (5 to 8 atoms): 6 to 8 s each on 16 vCPUs (AMD EPYC).", "HSE06 band edges of a bulk crystal in our DFT code, 2 runs (5 to 8 atoms): 10 to 13 s each on 16 vCPUs (AMD EPYC).", "r²SCAN+rVV10 relaxation of a slab in our DFT code, 3 runs (80 to 220 atoms): 87 to 1,194 s each on 16 vCPUs (AMD EPYC).", "r²SCAN+rVV10 single point of a slab in our DFT code (220 atoms): 584 s on 60 vCPUs (Intel Xeon).", "r²SCAN+rVV10 single point of a slab in our DFT code, 2 runs (80 to 140 atoms): 66 to 261 s each on 16 vCPUs (AMD EPYC)."]}